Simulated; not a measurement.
{"material": "P4₂/mnm ZnF₂(101) on Fm-3m Li₂O(111)", "family": "junctions of semiconductors and insulators", "design": {"substrate": "Li2O", "film": "ZnF2", "fit": 1}, "method": "One abrupt interface between two stoichiometric slabs in vacuum, at 0 K, with the film strained to the substrate. Indices are on the axes of each space group's standard setting. Each crystal was relaxed beforehand in r²SCAN+rVV10 in VASP. The learned potential PET-MAD ranked its faces and endings, and with D3 chose the arrangement, and but for magnetic metals and some other magnets set the film's thinning and inner displacements and each slab's far face, which DFT holds as they are. r²SCAN+rVV10 in our DFT code (PAW, 480 eV, dipole correction) relaxed up to 6 Å on each side of the interface, and the same atoms of each slab alone, for up to three pairs of endings. The values are those of the pair with the highest work of separation less the cost of its two cuts, which is the potential's less what the bare slabs gain in DFT. Band edges are those of the unstrained bulk crystals in HSE06, plus any spin–orbit shift from r²SCAN in VASP, lined up by the atoms' potentials in each slab's middle, and followed to the interface along any field there.", "check_against_measurements": {"summary": "The valence offsets were compared with published measurements on 103 pairs, whatever face was measured, and the conduction offsets on 40, many of them derived from measured gaps. They were 0.91 and 0.93 eV off (root mean square). Half of the valence offsets were within 0.38 eV, but 19 missed by over 1 eV, and the worst by 3.9 eV. Sorted afterwards, those with a face that is said to be made neutral by a partly filled plane, or with a warning of a field, did no better than predicting no change, and those with a gap of over 6 eV were about 1.2 eV off. The work and the dipole are unchecked. About a fifth of the library was added after this comparison: most of its magnets, ordered alloys and semimetals, every crystal of over 24 atoms, and those with Pr, Nd or a noble gas.", "properties": {"valence offset": {"bar": "missed, with a mean error in a change of 0.92 eV, against a bar of 0.35 and 1.76 for predicting no change", "least_change_taken_as_resolved": "0.95 eV"}, "conduction offset": {"bar": "missed, with a mean error in a change of 0.70 eV, against a bar of 0.35 and 1.42 for predicting no change", "least_change_taken_as_resolved": "0.95 eV"}}}, "known_limit": "Our DFT code often warns that a k-mesh, which is shifted off Γ, lacks the crystal's symmetry. For 107 bulk crystals with that warning, the HSE06 gaps were within 0.1 eV of VASP's. Its effect on the slabs is untested.", "warnings": ["Nothing tests how far the two crystals would react in time, or whether this interface could be grown. Other faces, endings or oxygen contents can give very different values."], "substrate": {"formula": "Li2O", "space_group": "Fm-3m", "lattice_lengths_A": [4.565, 4.565, 4.565], "face": "(111)", "cells_in_the_ending": 1, "outer_planes_before_relaxing": "Li, O at 0.7 Å, Li at 1.3 Å, Li at 2.6 Å", "on_the_relaxed_bare_face": "each element's outermost atom lies at a depth of 0.0 Å for Li and 0.6 Å for O", "hse06_gap_eV": 6.67, "r2scan_rvv10_gap_without_spin_orbit_coupling_eV": 5.72, "spin_orbit_coupling_included": false, "bare_ionisation_energy_eV": 4.97, "bare_electron_affinity_eV": -1.69}, "film": {"formula": "ZnF2", "space_group": "P4_2/mnm", "lattice_lengths_A": [4.683, 4.683, 3.132], "face": "(101)", "cells_in_the_ending": 1, "outer_planes_before_relaxing": "F₂, Zn₂ at 0.8 Å, F₂ at 1.6 Å, F₂ at 2.6 Å", "on_the_relaxed_bare_face": "each element's outermost atom lies at a depth of 0.0 Å for F and 0.8 Å for Zn", "note": "The lattice lengths are the unstrained crystal's, and the bare levels the strained film's.", "hse06_gap_eV": 6.15, "r2scan_rvv10_gap_without_spin_orbit_coupling_eV": 4.2, "spin_orbit_coupling_included": true, "bare_ionisation_energy_eV": 9.74, "bare_electron_affinity_eV": 3.59}, "fit": "2 cells of ZnF₂(101) on 6 of Li₂O(111), with [10-1] along [1-21], in 54.1 Å² and 210 atoms; the film is strained by +3.4% and −0.8% in the plane and −1.4% along its normal", "values": {"valence_offset_eV": -2.72, "conduction_offset_eV": -3.23, "work_of_separation_J_per_m2": 0.82, "shortest_distance_across_A": 1.88, "interface_dipole_eV": 2.05, "alignment": "staggered (type II), with the lower conduction edge in ZnF₂ and the higher valence edge in Li₂O"}, "standard_errors": {}, "definitions": {"valence_offset_eV": "The film's valence edge less the substrate's.", "conduction_offset_eV": "The film's conduction edge less the substrate's.", "work_of_separation_J_per_m2": "The energy to part the interface into two relaxed slabs, with the film still strained.", "shortest_distance_across_A": "The shortest distance between an atom of the substrate and one of the film.", "interface_dipole_eV": "How far joining raises the film's levels against the substrate's, from where a common vacuum level puts them."}, "search": ["the learned potential PET-MAD, with D3's dispersion, relaxed 32 placings, and has a work of separation of 1.00 J/m² for this one", "Li₂O ends, before relaxing and in one cell of its face, in Li, O at 0.7 Å, Li at 1.3 Å, Li at 2.6 Å", "ZnF₂ ends, before relaxing and in one cell of its face, in F₂, Zn₂ at 0.8 Å, F₂ at 1.6 Å, F₂ at 2.6 Å"], "other_endings": [], "bonding": "shortest distance across 1.88 Å (F–Li, the film's atom first); contacts within 1.17 times their covalent radii and 0.7 Å of both atoms' shortest: F–Li 11.1 per nm² at 1.88–2.06 Å, Zn–O 3.7 per nm² at 1.96–1.97 Å, Zn–Li 3.7 per nm² at 2.55 Å", "structure": {"cell_A": [[0.0, 5.591, 0.0], [-9.683, 0.0, 0.0], [0.0, 0.0, 50.4]], "symbols": "Li O Li Li O Li Li O Li Li O Li Li O Li Li O Li Li O Li Li O Li Li O Li Li O Li Li O Li Li O Li Li O Li Li O Li Li O Li Li O Li Li O Li Li O Li Li O Li Li O Li Li O Li Li O Li Li O Li Li O Li Li O Li Li O Li Li O Li Li O Li Li O Li Li O Li Li O Li Li O Li Li O Li Li O Li Li O Li Li O Li Li O Li Li O Li Li O Li Li O Li Li O Li Li O Li F F Zn Zn F F F F Zn Zn F F F F Zn Zn F F F F Zn Zn F F F F Zn Zn F F F F Zn Zn F F F F Zn Zn F F F F Zn Zn F F F F Zn Zn F F F F Zn Zn F F F F Zn Zn F F F F Zn Zn F F F F Zn Zn F F F F Zn Zn F F", "substrate_atoms": 126, "positions_from_the_learned_potential_A": [[-6.45, 1.86, 7.56], [-8.07, 2.79, 8.18], [-4.84, 0.93, 8.84], [-8.07, 2.79, 10.15], [-4.84, 0.93, 10.81], [-6.45, 1.86, 11.46], [-4.84, 0.93, 12.76], [-6.46, 1.86, 13.42], [-8.07, 2.8, 14.08], [-6.46, 1.86, 15.4], [-8.07, 2.8, 16.06], [-4.84, 0.93, 16.72], [-8.07, 2.8, 18.03], [-4.84, 0.93, 18.69], [-6.46, 1.86, 19.35], [-4.83, 0.93, 20.66], [-6.41, 1.84, 21.33], [-8.0, 2.77, 21.99], [-6.36, 1.81, 23.68], [-6.49, 5.52, 24.5], [-4.3, 0.65, 25.14], [-8.07, 4.66, 7.56], [-9.68, 5.59, 8.18], [-6.45, 3.73, 8.84], [-9.68, 5.59, 10.15], [-6.45, 3.73, 10.81], [-8.07, 4.66, 11.46], [-6.46, 3.73, 12.76], [-8.07, 4.66, 13.42], [0.0, 5.59, 14.08], [-8.07, 4.66, 15.4], [0.0, 5.59, 16.06], [-6.46, 3.73, 16.72], [0.0, 5.59, 18.03], [-6.46, 3.73, 18.69], [-8.07, 4.66, 19.35], [-6.47, 3.73, 20.66], [-8.02, 4.68, 21.32], [-9.66, 0.01, 21.95], [-8.02, 4.65, 23.37], [-8.1, 2.76, 23.8], [-7.07, 3.39, 25.19], [-3.23, 1.86, 7.56], [-4.84, 2.79, 8.18], [-1.61, 0.93, 8.84], [-4.84, 2.79, 10.15], [-1.61, 0.93, 10.81], [-3.23, 1.86, 11.46], [-1.61, 0.93, 12.76], [-3.23, 1.86, 13.42], [-4.84, 2.8, 14.08], [-3.23, 1.86, 15.4], [-4.84, 2.8, 16.06], [-1.61, 0.93, 16.72], [-4.84, 2.8, 18.03], [-1.61, 0.93, 18.69], [-3.23, 1.86, 19.35], [-1.63, 0.93, 20.67], [-3.28, 1.89, 21.32], [-4.87, 2.81, 21.89], [-3.27, 1.86, 23.37], [-3.21, 5.56, 23.81], [-1.62, 1.05, 24.51], [-4.84, 4.66, 7.56], [-6.45, 5.59, 8.18], [-3.22, 3.73, 8.84], [-6.46, 5.59, 10.15], [-3.22, 3.73, 10.81], [-4.84, 4.66, 11.46], [-3.23, 3.73, 12.76], [-4.84, 4.66, 13.42], [-6.46, 5.59, 14.08], [-4.84, 4.66, 15.4], [-6.46, 5.59, 16.06], [-3.23, 3.73, 16.72], [-6.46, 5.59, 18.03], [-3.23, 3.73, 18.69], [-4.84, 4.66, 19.35], [-3.23, 3.74, 20.66], [-4.89, 4.63, 21.33], [-6.43, 0.02, 21.9], [-4.95, 4.57, 23.71], [-4.82, 2.71, 24.5], [-2.95, 3.82, 24.67], [-9.68, 1.86, 7.56], [-1.61, 2.79, 8.18], [-8.06, 0.93, 8.84], [-1.61, 2.79, 10.15], [-8.06, 0.93, 10.81], [-9.68, 1.86, 11.46], [-8.07, 0.93, 12.76], [-0.0, 1.86, 13.42], [-1.61, 2.8, 14.08], [-0.0, 1.86, 15.4], [-1.61, 2.8, 16.06], [-8.07, 0.93, 16.72], [-1.61, 2.8, 18.03], [-8.07, 0.93, 18.69], [-0.0, 1.86, 19.35], [-8.07, 0.94, 20.66], [-9.68, 1.87, 21.24], [-1.64, 2.81, 21.95], [-0.02, 1.92, 23.18], [-0.05, 0.07, 23.82], [-8.35, 1.02, 24.65], [-1.61, 4.66, 7.56], [-3.23, 5.59, 8.18], [-9.68, 3.73, 8.84], [-3.23, 5.59, 10.15], [-9.68, 3.73, 10.81], [-1.61, 4.66, 11.46], [-0.0, 3.73, 12.76], [-1.61, 4.66, 13.42], [-3.23, 5.59, 14.08], [-1.61, 4.66, 15.4], [-3.23, 5.59, 16.06], [-0.0, 3.73, 16.72], [-3.23, 5.59, 18.03], [-0.0, 3.73, 18.69], [-1.61, 4.66, 19.35], [-9.67, 3.72, 20.67], [-1.62, 4.67, 21.24], [-3.31, 5.56, 21.99], [-1.61, 4.72, 23.19], [-1.57, 2.87, 23.82], [-0.01, 3.85, 24.49], [-1.07, 4.65, 42.84], [-0.6, 1.86, 42.84], [-9.45, 3.41, 42.09], [-1.9, 0.62, 42.09], [-2.98, 2.3, 41.47], [-3.52, 5.09, 41.47], [-1.13, 0.79, 40.26], [-0.53, 3.58, 40.25], [-9.27, 5.24, 39.61], [-2.08, 2.45, 39.6], [-2.95, 4.11, 38.85], [-3.56, 1.31, 38.85], [-1.13, 2.53, 37.78], [-0.53, 5.32, 37.78], [-9.3, 1.39, 37.03], [-2.04, 4.19, 37.03], [-2.95, 0.26, 36.28], [-3.56, 3.05, 36.28], [-1.13, 4.26, 35.21], [-0.53, 1.46, 35.22], [-9.3, 3.12, 34.46], [-2.04, 0.32, 34.46], [-2.95, 1.98, 33.71], [-3.56, 4.78, 33.71], [-1.13, 0.39, 32.65], [-0.53, 3.19, 32.65], [-9.3, 4.85, 31.9], [-2.04, 2.05, 31.89], [-2.95, 3.71, 31.14], [-3.56, 0.92, 31.15], [-1.16, 2.06, 30.03], [-0.49, 4.85, 30.03], [-9.25, 0.91, 29.36], [-2.1, 3.7, 29.36], [-2.94, 5.48, 28.83], [-3.62, 2.69, 28.46], [-1.2, 3.89, 27.51], [-0.47, 1.09, 27.51], [-9.25, 2.86, 27.1], [-2.11, 0.08, 27.1], [-2.76, 1.56, 26.08], [-3.52, 4.53, 26.31], [-5.91, 4.65, 42.84], [-5.44, 1.86, 42.84], [-4.61, 3.41, 42.09], [-6.74, 0.62, 42.09], [-7.83, 2.3, 41.47], [-8.36, 5.09, 41.47], [-5.97, 0.79, 40.26], [-5.38, 3.58, 40.25], [-4.43, 5.24, 39.61], [-6.92, 2.45, 39.6], [-7.79, 4.11, 38.85], [-8.4, 1.31, 38.85], [-5.97, 2.53, 37.78], [-5.37, 5.32, 37.78], [-4.46, 1.39, 37.03], [-6.88, 4.19, 37.03], [-7.79, 0.26, 36.28], [-8.4, 3.05, 36.28], [-5.97, 4.26, 35.21], [-5.37, 1.46, 35.22], [-4.46, 3.12, 34.46], [-6.88, 0.32, 34.46], [-7.79, 1.98, 33.71], [-8.4, 4.78, 33.71], [-5.97, 0.39, 32.65], [-5.37, 3.19, 32.65], [-4.46, 4.85, 31.9], [-6.88, 2.05, 31.89], [-7.79, 3.71, 31.14], [-8.4, 0.92, 31.15], [-5.98, 2.18, 30.02], [-5.36, 4.97, 30.02], [-4.49, 1.09, 29.32], [-6.86, 3.89, 29.31], [-7.72, 5.48, 28.46], [-8.41, 2.68, 28.82], [-6.13, 3.81, 27.26], [-5.21, 1.02, 27.27], [-4.54, 2.81, 26.46], [-6.79, 0.02, 26.45], [-7.83, 1.73, 26.31], [-8.57, 4.34, 26.09]], "relaxed_positions_A": [[-6.45, 1.86, 7.56], [-8.07, 2.79, 8.18], [-4.84, 0.93, 8.84], [-8.07, 2.79, 10.15], [-4.84, 0.93, 10.81], [-6.45, 1.86, 11.46], [-4.84, 0.93, 12.76], [-6.46, 1.86, 13.42], [-8.07, 2.8, 14.08], [-6.46, 1.86, 15.4], [-8.07, 2.8, 16.06], [-4.84, 0.93, 16.72], [-8.07, 2.8, 18.03], [-4.84, 0.93, 18.69], [-6.46, 1.86, 19.35], [-4.82, 0.93, 20.65], [-6.41, 1.84, 21.35], [-7.99, 2.76, 22.02], [-6.35, 1.77, 23.74], [-6.47, 5.5, 24.63], [-4.34, 0.69, 25.16], [-8.07, 4.66, 7.56], [-9.68, 5.59, 8.18], [-6.45, 3.73, 8.84], [-9.68, 5.59, 10.15], [-6.45, 3.73, 10.81], [-8.07, 4.66, 11.46], [-6.46, 3.73, 12.76], [-8.07, 4.66, 13.42], [0.0, 5.59, 14.08], [-8.07, 4.66, 15.4], [0.0, 5.59, 16.06], [-6.46, 3.73, 16.72], [0.0, 5.59, 18.03], [-6.46, 3.73, 18.69], [-8.07, 4.66, 19.35], [-6.48, 3.72, 20.65], [-8.02, 4.68, 21.35], [-9.66, 0.01, 21.97], [-8.02, 4.65, 23.38], [-8.09, 2.76, 23.87], [-6.99, 3.46, 25.19], [-3.23, 1.86, 7.56], [-4.84, 2.79, 8.18], [-1.61, 0.93, 8.84], [-4.84, 2.79, 10.15], [-1.61, 0.93, 10.81], [-3.23, 1.86, 11.46], [-1.61, 0.93, 12.76], [-3.23, 1.86, 13.42], [-4.84, 2.8, 14.08], [-3.23, 1.86, 15.4], [-4.84, 2.8, 16.06], [-1.61, 0.93, 16.72], [-4.84, 2.8, 18.03], [-1.61, 0.93, 18.69], [-3.23, 1.86, 19.35], [-1.63, 0.92, 20.69], [-3.28, 1.89, 21.35], [-4.88, 2.81, 21.86], [-3.27, 1.86, 23.37], [-3.22, 5.56, 23.87], [-1.63, 1.05, 24.56], [-4.84, 4.66, 7.56], [-6.45, 5.59, 8.18], [-3.22, 3.73, 8.84], [-6.46, 5.59, 10.15], [-3.22, 3.73, 10.81], [-4.84, 4.66, 11.46], [-3.23, 3.73, 12.76], [-4.84, 4.66, 13.42], [-6.46, 5.59, 14.08], [-4.84, 4.66, 15.4], [-6.46, 5.59, 16.06], [-3.23, 3.73, 16.72], [-6.46, 5.59, 18.03], [-3.23, 3.73, 18.69], [-4.84, 4.66, 19.35], [-3.22, 3.74, 20.66], [-4.89, 4.63, 21.34], [-6.42, 0.01, 21.86], [-4.96, 4.56, 23.77], [-4.84, 2.7, 24.63], [-2.96, 3.82, 24.74], [-9.68, 1.86, 7.56], [-1.61, 2.79, 8.18], [-8.06, 0.93, 8.84], [-1.61, 2.79, 10.15], [-8.06, 0.93, 10.81], [-9.68, 1.86, 11.46], [-8.07, 0.93, 12.76], [0.0, 1.86, 13.42], [-1.61, 2.8, 14.08], [0.0, 1.86, 15.4], [-1.61, 2.8, 16.06], [-8.07, 0.93, 16.72], [-1.61, 2.8, 18.03], [-8.07, 0.93, 18.69], [0.0, 1.86, 19.35], [-8.08, 0.95, 20.66], [-9.68, 1.87, 21.28], [-1.64, 2.81, 21.97], [-0.01, 1.92, 23.22], [-0.05, 0.06, 23.88], [-8.34, 1.02, 24.73], [-1.61, 4.66, 7.56], [-3.23, 5.59, 8.18], [-9.68, 3.73, 8.84], [-3.23, 5.59, 10.15], [-9.68, 3.73, 10.81], [-1.61, 4.66, 11.46], [0.0, 3.73, 12.76], [-1.61, 4.66, 13.42], [-3.23, 5.59, 14.08], [-1.61, 4.66, 15.4], [-3.23, 5.59, 16.06], [0.0, 3.73, 16.72], [-3.23, 5.59, 18.03], [0.0, 3.73, 18.69], [-1.61, 4.66, 19.35], [-9.67, 3.72, 20.68], [-1.62, 4.66, 21.28], [-3.32, 5.55, 22.03], [-1.61, 4.72, 23.22], [-1.58, 2.86, 23.88], [0.0, 3.85, 24.56], [-1.06, 4.65, 42.94], [-0.59, 1.86, 42.94], [-9.44, 3.41, 42.19], [-1.89, 0.62, 42.19], [-2.97, 2.3, 41.56], [-3.51, 5.09, 41.56], [-1.11, 0.79, 40.35], [-0.52, 3.58, 40.35], [-9.26, 5.25, 39.7], [-2.07, 2.45, 39.7], [-2.94, 4.11, 38.94], [-3.54, 1.31, 38.95], [-1.12, 2.53, 37.88], [-0.52, 5.32, 37.88], [-9.29, 1.39, 37.13], [-2.03, 4.19, 37.12], [-2.94, 0.26, 36.37], [-3.54, 3.05, 36.38], [-1.12, 4.26, 35.31], [-0.52, 1.46, 35.31], [-9.29, 3.12, 34.56], [-2.03, 0.33, 34.56], [-2.94, 1.99, 33.81], [-3.54, 4.78, 33.81], [-1.12, 0.39, 32.74], [-0.52, 3.19, 32.74], [-9.29, 4.85, 31.99], [-2.03, 2.05, 31.99], [-2.94, 3.71, 31.24], [-3.54, 0.92, 31.24], [-1.14, 2.06, 30.16], [-0.5, 4.86, 30.16], [-9.24, 0.9, 29.44], [-2.08, 3.7, 29.44], [-2.91, 5.48, 28.93], [-3.6, 2.68, 28.6], [-1.15, 3.9, 27.63], [-0.49, 1.1, 27.63], [-9.22, 2.85, 27.17], [-2.1, 0.06, 27.18], [-2.78, 1.55, 26.19], [-3.48, 4.5, 26.41], [-5.9, 4.65, 42.94], [-5.43, 1.86, 42.94], [-4.6, 3.41, 42.19], [-6.73, 0.62, 42.19], [-7.81, 2.3, 41.56], [-8.35, 5.09, 41.56], [-5.96, 0.79, 40.35], [-5.37, 3.58, 40.35], [-4.42, 5.25, 39.7], [-6.91, 2.45, 39.7], [-7.78, 4.11, 38.94], [-8.39, 1.31, 38.95], [-5.96, 2.53, 37.88], [-5.36, 5.32, 37.88], [-4.45, 1.39, 37.13], [-6.87, 4.19, 37.12], [-7.78, 0.26, 36.37], [-8.39, 3.05, 36.38], [-5.96, 4.26, 35.31], [-5.36, 1.46, 35.31], [-4.45, 3.12, 34.56], [-6.87, 0.33, 34.56], [-7.78, 1.99, 33.81], [-8.39, 4.78, 33.81], [-5.96, 0.39, 32.74], [-5.36, 3.19, 32.74], [-4.45, 4.85, 31.99], [-6.87, 2.05, 31.99], [-7.78, 3.71, 31.24], [-8.39, 0.92, 31.24], [-5.97, 2.17, 30.15], [-5.36, 4.96, 30.15], [-4.49, 1.06, 29.39], [-6.83, 3.86, 29.39], [-7.72, 5.47, 28.6], [-8.41, 2.68, 28.93], [-6.09, 3.81, 27.43], [-5.23, 1.02, 27.43], [-4.52, 2.8, 26.57], [-6.79, 0.01, 26.56], [-7.84, 1.71, 26.41], [-8.54, 4.34, 26.19]], "largest_force_eV_per_A": 0.063}, "run_times": ["structure search with the learned potential PET-MAD and D3 (210 atoms): 511 s on 16 vCPUs (Intel Xeon).", "r²SCAN+rVV10 potentials and edges of a bulk crystal in our DFT code, 2 runs (3 to 6 atoms): 4 to 5 s each on 16 vCPUs (AMD EPYC).", "HSE06 band edges of a bulk crystal in our DFT code, 2 runs (3 to 6 atoms): 4 to 7 s each on 16 vCPUs (AMD EPYC).", "r²SCAN+rVV10 relaxation of a slab in our DFT code, 3 runs (84 to 210 atoms): 35 to 1,222 s each on 16 vCPUs (AMD EPYC).", "r²SCAN+rVV10 single point of a slab in our DFT code, 3 runs (84 to 210 atoms): 14 to 259 s each on 16 vCPUs (AMD EPYC, Intel Xeon)."]}